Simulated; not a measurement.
{"series": "The Σ7 (321)[-111] symmetric tilt boundary in fluorite crystals", "what_changes": "the crystal", "about": "These values are gathered from the members' own records, and the series may have further members that aren't given here. A pair of members is compared in the methods that have both. The methods disagree on it if two put it in opposite orders, each by more than any stated margin, and it's otherwise too close to tell if one is within that margin. Signs are counted likewise. A percentage is null where the mean size is within the margin. Agreement between methods doesn't show that they're right.", "quantities": [{"quantity": "the boundary's energy, in J/m²", "methods_and_checks": ["DFT at 0 K in the DFT code, on the lowest form that a search with potentials found, but for any that was set aside. r²SCAN relaxed it, and PBEsol and RPBE are single points, scaled to their own bulk volumes. The boundary has the crystal's own composition. The parted faces keep the boundary's repeat, with no larger reconstruction, and may keep part of the boundary. A larger repeat or a further search may find a weaker cut. Our energies of conducting compounds' boundaries have no lab check, as we found no usable measurement."], "members": [{"member": "CoSi2", "note": "So one of another composition may be lower.", "r²SCAN": 1.311, "PBEsol": 1.2, "RPBE": 1.052}, {"member": "NiSi2", "r²SCAN": 0.98, "PBEsol": 0.964, "RPBE": 0.845}], "agreement": {"margin": 0.02, "all methods": {"on_each_member's_sign": {"agree": 2, "disagree": 0}, "on_each_pair's_order": {"agree": 1, "disagree": 0}}, "PBEsol against r²SCAN": {"on_each_member's_sign": {"agree": 2, "disagree": 0}, "on_each_pair's_order": {"agree": 1, "disagree": 0}, "mean_difference": -0.0635, "mean_absolute_difference_as_percent_of_the_mean_size": 5.5, "mean_absolute_difference_in_changes_between_members_as_percent_of_their_mean_size": 28.7}, "RPBE against r²SCAN": {"on_each_member's_sign": {"agree": 2, "disagree": 0}, "on_each_pair's_order": {"agree": 1, "disagree": 0}, "mean_difference": -0.197, "mean_absolute_difference_as_percent_of_the_mean_size": 17.2, "mean_absolute_difference_in_changes_between_members_as_percent_of_their_mean_size": 37.5}}}, {"quantity": "the work of separation, in J/m²", "methods_and_checks": ["DFT at 0 K in the DFT code, on the lowest form that a search with potentials found, but for any that was set aside. r²SCAN relaxed it, and PBEsol and RPBE are single points, scaled to their own bulk volumes. The boundary has the crystal's own composition. The parted faces keep the boundary's repeat, with no larger reconstruction, and may keep part of the boundary. A larger repeat or a further search may find a weaker cut. Our energies of conducting compounds' boundaries have no lab check, as we found no usable measurement."], "members": [{"member": "CoSi2", "note": "So one of another composition may be lower.", "r²SCAN": 2.52, "PBEsol": 2.72, "RPBE": 2.0}, {"member": "NiSi2", "r²SCAN": 1.78, "PBEsol": 2.02, "RPBE": 1.32}], "agreement": {"margin": 0.04, "all methods": {"on_each_member's_sign": {"agree": 2, "disagree": 0}, "on_each_pair's_order": {"agree": 1, "disagree": 0}}, "PBEsol against r²SCAN": {"on_each_member's_sign": {"agree": 2, "disagree": 0}, "on_each_pair's_order": {"agree": 1, "disagree": 0}, "mean_difference": 0.22, "mean_absolute_difference_as_percent_of_the_mean_size": 10.2, "mean_absolute_difference_in_changes_between_members_as_percent_of_their_mean_size": 5.4}, "RPBE against r²SCAN": {"on_each_member's_sign": {"agree": 2, "disagree": 0}, "on_each_pair's_order": {"agree": 1, "disagree": 0}, "mean_difference": -0.49, "mean_absolute_difference_as_percent_of_the_mean_size": 22.8, "mean_absolute_difference_in_changes_between_members_as_percent_of_their_mean_size": 8.1}}}, {"quantity": "the excess volume, in Å³/Å²", "methods_and_checks": ["DFT at 0 K in the DFT code, on the lowest form that a search with potentials found, but for any that was set aside. r²SCAN relaxed it, and PBEsol and RPBE are single points, scaled to their own bulk volumes. The boundary has the crystal's own composition. The parted faces keep the boundary's repeat, with no larger reconstruction, and may keep part of the boundary. A larger repeat or a further search may find a weaker cut. Our energies of conducting compounds' boundaries have no lab check, as we found no usable measurement."], "members": [{"member": "CoSi2", "note": "So one of another composition may be lower.", "r²SCAN": 0.16}, {"member": "NiSi2", "r²SCAN": 0.4}]}]}